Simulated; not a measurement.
{"property": "segregation of a dopant, solute or vacancy to a planar fault", "host": "RuAl", "host_structure": "B2", "fault": "antiphase boundary on (1 1 0), with a shift of 1/2[1 -1 1]", "guest": "Nb on a site of Ru", "series": ["Guests on sites of Ru at the antiphase boundary on (1 1 0), with a shift of 1/2[1 -1 1] in B2 RuAl"], "definition": "A segregation energy is that of the cell with the guest at a site, less that with it at the reference, 11.6 Å from the fault's middle. A negative one means that the fault binds the guest. As the clean fault relaxed, its two sides moved 0.6 Å sideways from the ideal structure's.", "method": "r²SCAN, with plane waves and PAW, in a fixed periodic cell of 132 sites, in which the faults lie 23 Å apart and the guest 8.4 Å from its images. The learned potential PET-MAD, which knows no charge, relaxed 15 starts, with the guest or its neighbours pushed off each site. r²SCAN relaxed every atom, from each ideal site, keeping each start's symmetry. The plane waves faded out smoothly about a cutoff of 450 eV, with Gaussian smearing of 0.2 eV, and energies are taken to zero width. It was relaxed on 3×3×1 k-points, and its energy is on 9×8×2. The DFT code's search for lower electronic states ran on each final structure, on the coarser mesh, and included magnetic ones. PBEsol and RPBE repeated the main sites as single points on r²SCAN's structures, at 360 and 360 eV. The structures were scaled by 0.998 for PBEsol and 1.013 for RPBE, which brings the pure host to that functional's own volume. There is no spin–orbit coupling, and no vibration or temperature. Neighbours are listed out to 3.15 Å, or to 1.22 times the nearest one's distance if that is more.", "known_errors": "These segregation energies haven't been checked against measurements. Wider or longer cells, or denser k-meshes, moved the energies of ten substitutional solutes in nonmagnetic elemental metals by 0.005 eV (5%) on average, and at most by 0.02. Larger cells weren't tried in compounds. A search with three times the starts and no symmetry changed one of 13 cases drawn at random, none of them an interstitial, by over 0.01 eV. That was Ni in TiN, by 0.06, which can leave its site in several directions. A metal's expansion is an estimate, corrected by the finer mesh's stress and a guessed stiffness, and can differ by 0.05 Å from its relaxed structure's.", "doubts": ["Some of these results are doubtful; see the notes after them."], "segregation_energy_on_the_site_nearest_the_fault's_middle_eV": {"r2SCAN": -0.073, "PBEsol": -0.188, "RPBE": -0.162}, "agreement": "The methods agree on the sign. They span 0.115, or 82% of their mean size.", "sites": [{"height_ang": -0.97, "segregation_energy_eV": {"r2SCAN": -0.073, "PBEsol": -0.188, "RPBE": -0.162}, "r2SCAN": {"without_the_guest": {"neighbours_ang": "2 Al at 2.578, 2 Al at 2.598, 2 Ru at 2.627, 2 Al at 2.670, 1 Al at 2.761, 2 Ru at 2.983, 1 Ru at 3.026, 1 Ru at 3.058"}, "neighbours_ang": "2 Ru at 2.650, 1 Ru at 2.671, 2 Al at 2.698, 2 Al at 2.762, 2 Al at 2.786, 1 Al at 2.924, 1 Ru at 2.964, 1 Ru at 2.981, 1 Ru at 3.016", "move_off_the_site_ang": 0.13, "segregation_on_the_coarser_mesh_eV": -0.082}}, {"height_ang": -3.16, "segregation_energy_eV": {"r2SCAN": 0.331, "PBEsol": 0.274, "RPBE": 0.269}, "r2SCAN": {"without_the_guest": {"neighbours_ang": "2 Al at 2.525, 4 Al at 2.583, 2 Al at 2.588, 3 Ru at 2.983, 1 Ru at 2.998, 1 Ru at 3.026, 1 Ru at 3.058"}, "neighbours_ang": "1 Ru at 2.623, 1 Ru at 2.649, 2 Al at 2.699, 2 Al at 2.751, 2 Al at 2.760, 2 Al at 2.818, 1 Ru at 2.864, 1 Ru at 2.875, 1 Ru at 3.145, 1 Ru at 3.153", "move_off_the_site_ang": 0.21, "segregation_on_the_coarser_mesh_eV": 0.308}}, {"height_ang": -5.28, "segregation_energy_eV": {"r2SCAN": -0.025}, "r2SCAN": {"without_the_guest": {"neighbours_ang": "2 Al at 2.574, 4 Al at 2.580, 2 Al at 2.585, 3 Ru at 2.982, 2 Ru at 2.986, 1 Ru at 2.998"}, "neighbours_ang": "1 Ru at 2.740, 2 Al at 2.745, 2 Al at 2.761, 1 Ru at 2.764, 2 Al at 2.768, 2 Al at 2.801, 1 Ru at 2.816, 1 Ru at 2.825, 1 Ru at 2.935, 1 Ru at 2.960", "move_off_the_site_ang": 0.09, "segregation_on_the_coarser_mesh_eV": -0.029}}, {"height_ang": -9.5, "segregation_energy_eV": {"r2SCAN": -0.027}, "r2SCAN": {"without_the_guest": {"neighbours_ang": "8 Al at 2.584, 5 Ru at 2.982, 1 Ru at 2.985"}, "neighbours_ang": "3 Al at 2.765, 2 Al at 2.772, 3 Al at 2.779, 1 Ru at 2.800, 2 Ru at 2.820, 1 Ru at 2.843, 1 Ru at 2.849, 1 Ru at 2.858", "move_off_the_site_ang": 0.01, "segregation_on_the_coarser_mesh_eV": -0.047}}, {"height_ang": -11.61, "role": "the reference", "stands_at_eV": 0.0, "r2SCAN": {"without_the_guest": {"neighbours_ang": "8 Al at 2.583, 6 Ru at 2.983"}, "neighbours_ang": "4 Al at 2.764, 4 Al at 2.775, 2 Ru at 2.818, 2 Ru at 2.838, 2 Ru at 2.847", "move_off_the_site_ang": 0.0}}], "relaxation_volume_at_the_reference_from_the_cell's_pressure_r2SCAN_ang3": 7.2, "clean_fault_r2SCAN": {"energy_mJ_per_m2": 610, "expansion_along_the_normal_ang": 0.17, "volume_for_each_site_ang3": 13.37}, "perfect_crystal_r2SCAN": {"space_group": "Pm-3m (221)", "unstrained_cell_to_which_the_indices_refer": {"a_ang": 2.983, "b_ang": 2.983, "c_ang": 2.983, "alpha": 90.0, "beta": 90.0, "gamma": 90.0}, "bulk_modulus_at_fixed_shape_and_sites_GPa": 220}, "structures_r2SCAN": {"about": "The atoms are those nearest the guest, in Å from it, with z along the fault's normal.", "cell_ang": [[0.0, 8.438, 0.0], [-8.95, 0.0, 0.0], [-1.492, 0.559, 23.374]], "at_a_height_of_-0.97_ang": ["Nb 0.000 0.000 0.000", "Ru 1.498 0.433 2.143", "Ru -1.496 0.432 2.144", "Ru 0.005 1.868 -1.908", "Al -1.629 2.148 0.012", "Al 1.641 2.144 0.011", "Al -1.588 -0.173 -2.250", "Al 1.599 -0.173 -2.248", "Al -1.576 -2.293 -0.098", "Al 1.588 -2.290 -0.096", "Al 0.002 -1.699 2.380", "Ru -2.961 -0.131 0.015", "Ru 2.978 -0.130 0.019", "Ru 0.005 -2.214 -2.048", "Al 0.001 2.510 2.321", "Ru 0.007 4.125 0.076", "Al 2.980 -1.685 2.325", "Al -2.982 -1.682 2.324", "Ru -2.973 1.976 -2.120", "Ru 2.983 1.976 -2.119", "Ru 0.006 -0.126 -4.225", "Ru -2.995 -2.272 -2.154", "Ru 3.006 -2.271 -2.152", "Al 0.001 0.448 4.361", "Al -3.004 2.542 2.362", "Al 3.004 2.543 2.363", "Ru -1.485 -3.789 2.183", "Ru 1.487 -3.790 2.181"], "at_the_reference": ["Nb 0.000 0.000 0.000", "Al -1.597 2.257 -0.001", "Al -1.597 -2.256 0.001", "Al 1.597 2.256 -0.001", "Al 1.597 -2.257 0.001", "Al -1.593 -0.004 2.271", "Al 1.593 0.004 -2.271", "Al -1.596 0.004 -2.273", "Al 1.596 -0.004 2.273", "Ru 2.818 0.000 0.002", "Ru -2.818 0.000 -0.002", "Ru -0.003 -2.004 -2.009", "Ru 0.003 2.004 2.009", "Ru -0.004 2.014 -2.012", "Ru 0.004 -2.014 2.012", "Ru 0.000 -4.219 0.000", "Ru -2.988 2.109 2.119", "Ru 2.988 -2.109 -2.119", "Ru 2.994 2.108 2.120", "Ru -2.994 -2.108 -2.120", "Ru -2.990 -2.116 2.120", "Ru 2.990 2.116 -2.120", "Ru -2.995 2.116 -2.121", "Ru 2.995 -2.116 2.121", "Ru -0.003 0.001 -4.244", "Ru 0.003 -0.001 4.244"]}, "notes_on_the_results": {"doubts": ["The two farthest sites differ by 0.027 eV, or 8% of the largest energy near the fault, so the reference is that uncertain."]}, "run_times": ["r²SCAN relaxation of the perfect crystal, in the DFT code (2 atoms): 15 s on 8 vCPUs (AMD EPYC).", "a search of a boundary's structures on the learned potential PET-MAD (22 atoms): 35 s on 16 vCPUs (Intel Xeon).", "r²SCAN relaxation of a fault, with single points of it and of the perfect crystal, in the DFT code (22 atoms): 581 s on 16 vCPUs (AMD EPYC).", "a search of a guest's sites and forms on the learned potential PET-MAD (132 atoms): 51 s on 16 vCPUs (AMD EPYC).", "r²SCAN runs of the wide cell without a guest, in the DFT code, 2 runs (132 atoms): 300 to 456 s each on 16 vCPUs (AMD EPYC).", "r²SCAN relaxation and single point of a guest at one site, in the DFT code, 5 runs (132 atoms): 1,126 to 2,987 s each on 16 vCPUs (AMD EPYC, Intel Xeon).", "PBEsol search for the perfect crystal's volume, in the DFT code (2 atoms): 6 s on 8 vCPUs (AMD EPYC).", "PBEsol single points on r²SCAN's structures, in the DFT code, 3 runs (132 atoms): 381 to 931 s each on 16 vCPUs (AMD EPYC, Intel Xeon).", "RPBE search for the perfect crystal's volume, in the DFT code (2 atoms): 9 s on 8 vCPUs (AMD EPYC).", "RPBE single points on r²SCAN's structures, in the DFT code, 3 runs (132 atoms): 363 to 1,055 s each on 16 vCPUs (AMD EPYC, Intel Xeon)."]}